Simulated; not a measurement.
{"property": "migration barrier, by several methods", "host": "InP", "host_structure": "zinc-blende", "defect": "interstitial Ta", "charge": 4, "unpaired_electrons": 1, "definition": "The highest point of the lowest path that was found on which the guest can travel without end in at least one direction, counted from the defect's lowest form (a form is a relaxed local minimum), at a fixed charge and spin. As for diffusion in equilibrium, the path needn't pass through that form, though a guest that starts there has to get out of it first. The guest may take a host atom's site while that atom stays beside it (within 3.3 Å for the lowest form, unless the path has a lower one, and about 4.7 Å on the way, or 0.3 Å more in the larger cell). It leaves out the energy to form the defect, and any trapping at others. That path is r²SCAN's, for travel in all three dimensions. A rough first look in r²SCAN tried the charges +4, +3, +2, +1 and 0. This one was taken as the lowest of those over part of the gap. It needn't be the stable one at a given Fermi level.", "in_every_method": "The structures are r²SCAN's, in fixed supercells on the host's r²SCAN lattice, and the other methods' values are at those. A method shares the doubts of those that it builds on. There is no zero-point, thermal or spin–orbit term, and the two functionals have no added dispersion term. The number of unpaired electrons is held. A charged cell has a uniform background, and no correction, which would nearly cancel in a barrier.", "check_against_measurements": "The measured barriers were of guests and vacancies, mostly in silicon, all under 2.1 eV, and none of a halogen. RPA+ and CCSD(T) came no nearer than r²SCAN. The search can miss a lower form or path, which no later method would mend, and a measured barrier can include trapping or be along a harder direction.", "methods": [{"method": "r²SCAN", "program": "dft", "how": "Plane-wave PAW DFT, on the host's r²SCAN lattice, with the supercell fixed and all atoms free. Forms were relaxed from many starts and joined by climbing-image elastic bands, in r²SCAN at 420 eV, in 64 sites with 2×2×2 k-points. The search then went on from its low forms and hops in 216 sites with one mean-value k-point. In all it took 80 relaxations and 49 bands in r²SCAN. r²SCAN's barrier is from single points on the deciding structures, at 520 eV with 2×2×2 k-points. Those runs were made earlier, and aren't among the times below.", "known_error": "It missed 20 measured barriers in covalent semiconductors by 0.11 eV on average (at worst 0.75 too low).", "barrier_eV": 1.88}, {"method": "HSE06", "program": "dft", "how": "r²SCAN's value, plus the change from r²SCAN to HSE06 in self-consistent single points, in 64 sites at 520 eV with 2×2×2 k-points.", "known_error": "It missed 20 measured barriers in covalent semiconductors by 0.14 eV on average (at worst 0.76 too low).", "barrier_eV": 1.88}, {"method": "RPA+ on r²SCAN's orbitals", "program": "dft", "how": "r²SCAN's value, plus the change from r²SCAN to exact exchange with random-phase correlation and a local short-range correction, evaluated once on r²SCAN's orbitals. That is for the whole cell of 64 sites at 500 eV, without the cores' correlation, at the one k-point (½, ½, 0).", "known_error": "It missed 19 measured barriers in covalent semiconductors by 0.11 eV on average (at worst 0.78 too low). Another k-point moved its change by up to 0.24 eV in a test with a small gap, and by 0.03 or less in four others.", "doubts": ["Some of these results are doubtful; see the notes after them."], "barrier_eV": 1.91, "each_run_with_its_scf": ["52.9 minutes on 32 vCPUs, with 26 GiB", "27.3 minutes on 32 vCPUs, with 26 GiB"], "notes_on_the_results": {"doubts": ["r²SCAN's gap at that k-point is only 0.37 eV in one structure, and the RPA is unsure at small gaps."]}}, {"method": "RPA+ on HSE06's orbitals", "program": "dft", "how": "HSE06's value, plus the change from HSE06 to exact exchange with random-phase correlation and a local short-range correction, evaluated once on HSE06's orbitals. That is for the whole cell of 64 sites at 500 eV, without the cores' correlation, at the one k-point (½, ½, 0).", "known_error": "It missed 20 measured barriers in covalent semiconductors by 0.11 eV on average (at worst 0.77 too low). Other k-points moved its change by up to 0.05 eV in five hops in Si and Ge.", "barrier_eV": 1.83, "each_run_with_its_scf": ["36.8 minutes on 32 vCPUs, with 40 GiB", "29.4 minutes on 32 vCPUs, with 40 GiB"]}, {"method": "CCSD(T) embedded in RPA+", "program": "dft", "how": "The value in RPA+ on HSE06's orbitals, plus the change when coupled cluster with singles, doubles and perturbative triples replaces it for 41 electrons on and around 1 Ta and 4 P, in the same cell and at the same k-point. It keeps about 8 to 11 virtual natural orbitals for each occupied one, with an MP2 correction for more. The rest of the crystal stays in RPA+.", "known_error": "It missed 20 measured barriers in covalent semiconductors by 0.11 eV on average (at worst 0.73 too low). A larger region or more virtual orbitals moved it by up to 0.03 eV in five simple closed-shell hops.", "barrier_eV": 1.97, "each_run_with_its_scf_and_rpa": ["109.7 minutes on 60 vCPUs, with 54 GiB", "114.1 minutes on 60 vCPUs, with 54 GiB"]}], "warnings_in_those_runs": {"correlation_precision": "With these settings, the correlated method runs partly below double precision."}, "structures": {"about": "r²SCAN's places in the smaller cell, in Å, of the atoms near the change, at the minimum and then at the saddle, where like atoms are paired by nearness. The saddle needn't lie beside the minimum, so the arrows needn't show a single hop, and an atom's periodic image may be nearer to the guest than the place that is shown. A star marks CCSD(T)'s region.", "unit_cell_ang": [[5.907, 0.0, 0.0], [0.0, 5.907, 0.0], [0.0, 0.0, 5.907]], "supercell_ang": [[0.0, 0.0, 11.814], [11.814, 0.0, 0.0], [0.0, 11.814, 0.0]], "atoms": ["Ta* 0.00 0.00 0.00 → -0.79 0.79 0.79", "P* -1.40 -1.40 1.40 → -1.47 -1.41 1.47", "P* -1.40 1.40 -1.40 → -1.47 1.46 -1.41", "P* 1.40 1.40 1.40 → 1.41 1.46 1.47", "P* 1.40 -1.40 -1.40 → 1.50 -1.50 -1.50", "In 0.00 3.18 0.00 → 0.10 3.42 -0.10", "In -3.18 0.00 0.00 → -3.43 -0.10 -0.10", "In 0.00 0.00 3.18 → 0.10 -0.10 3.43", "In 0.00 0.00 -3.19 → 0.06 -0.06 -3.00", "In 0.00 -3.19 0.00 → 0.06 -3.00 -0.06", "In 3.18 0.00 0.00 → 3.00 -0.06 -0.06"]}, "run_times": ["r²SCAN single point, in the DFT code, 2 runs (65 atoms): 49 to 60 s each on 16 vCPUs (AMD EPYC).", "HSE06 single point, in the DFT code, 2 runs (65 atoms): 436 to 1,161 s each on 16 vCPUs (AMD EPYC).", "HSE06 single point, in the DFT code (65 atoms): 834 s on 60 vCPUs (Intel Xeon).", "RPA+ single point on r²SCAN's orbitals, in the DFT code, 2 runs (65 atoms): 1,639 to 3,177 s each on 32 vCPUs (AMD EPYC).", "RPA+ single point on HSE06's orbitals, in the DFT code, 2 runs (65 atoms): 1,762 to 2,211 s each on 32 vCPUs (AMD EPYC).", "CCSD(T) within RPA+ single point on HSE06's orbitals, in the DFT code, with no result, 2 runs (65 atoms): 3,262 to 3,496 s each on 32 vCPUs (AMD EPYC).", "CCSD(T) within RPA+ single point on HSE06's orbitals, in the DFT code, 2 runs (65 atoms): 6,585 to 6,849 s each on 60 vCPUs (Intel Xeon)."]}